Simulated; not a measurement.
{"formula": "Hf4PdZn", "space_group": "Cmmm", "property": "plasma frequency and Fermi velocity", "method": {"name": "r²SCAN", "program": "The DFT code and BoltzTraP2 26.3.1", "known_error": "In our tests on 28 metals, its plasma frequencies missed the measured ones by 13% in the median and were mostly too high, most of all in the magnets Fe and FeSn, at 1.7 and 2.6 times the measured."}, "notes": ["BoltzTraP2 interpolated the bands from 713 irreducible k-points. The sums over the Fermi surface are at 300 K, without spin–orbit coupling. The plasma frequency is Drude's, unscreened. All electrons are taken to have one mean free path λ, which isn't calculated. Correlations that make electrons heavier are left out."], "values": {"plasma_frequency_eV": 2.92, "rms_fermi_velocity_1e5_m_per_s": 3.94, "resistivity_times_mean_free_path_1e-16_ohm_m2": 25.5, "lowest_plasma_frequency_eV": 2.86, "highest_plasma_frequency_eV": 2.98, "resistivity_times_mean_free_path_along_best_axis_1e-16_ohm_m2": 24.0, "resistivity_times_mean_free_path_along_worst_axis_1e-16_ohm_m2": 27.0}, "structure": {"cell": {"a": 4.503, "b": 11.495, "c": 4.505}, "sites": [["Hf", "4i", 0, 0.3407, 0], ["Hf", "4j", 0, 0.1597, 0.5], ["Pd", "2a", 0, 0, 0], ["Zn", "2c", 0.5, 0, 0.5]], "relaxed_in": "r²SCAN", "starting_structure": "a guess, made by putting other elements into another crystal's structure, and relaxing or resizing it with learned potentials"}, "ground_state": {"method": "r²SCAN", "program": "dft", "energy_above_hull_meV_per_atom": 0, "magnetic_order": "none"}, "notes_on_the_results": {"notes": ["The plasma frequency is 2.98 eV along b, 2.91 along a and 2.86 along c, with a root mean square of 2.92. On their own k-mesh, these sums have 0.41 states per eV and atom at the Fermi level.", "The resistivity times λ is 24.0 × 10⁻¹⁶ Ω m² along a, 25.7 along b and 27.0 along c, with a harmonic mean of 25.5."]}, "run_times": {"this_property": ["r²SCAN single point with band energies (6 atoms, 420 k-points, bands at 112 k-points): 12 s on 4 vCPUs (AMD EPYC).", "r²SCAN single point with band energies, 4 runs (6 atoms, 420 k-points): from 8 s (bands at 288 k-points) to 17 s (bands at 713 k-points) on 16 vCPUs (AMD EPYC), summing to 49 s.", "BoltzTraP2, band interpolation and Boltzmann transport, 3 runs (6 atoms, 5 bands): from 5 s (112 irreducible k-points) to 9 s (713 irreducible k-points) on 4 vCPUs (AMD EPYC), summing to 20 s.", "Together these used 15 vCPU-minutes."]}}